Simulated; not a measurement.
{"material": "Pnnm OsSb₂(110) on P-4m2 AlInP₂(112) [zincblende (110)]", "family": "junctions of semiconductors and insulators", "design": {"substrate": "AlInP2", "film": "OsSb2", "fit": 1}, "method": "One abrupt interface between two stoichiometric slabs in vacuum, at 0 K, with the film strained to the substrate. Indices are on the axes of each space group's standard setting. Each crystal was relaxed beforehand in r²SCAN+rVV10 in VASP. The learned potential PET-MAD ranked its faces and endings, and with D3 chose the arrangement, and but for magnetic metals and some other magnets set the film's thinning and inner displacements and each slab's far face, which DFT holds as they are. r²SCAN+rVV10 in our DFT code (PAW, 480 eV, dipole correction) relaxed up to 6 Å on each side of the interface, and the same atoms of each slab alone, for up to three pairs of endings. The values are those of the pair with the highest work of separation less the cost of its two cuts, which is the potential's less what the bare slabs gain in DFT. Band edges are those of the unstrained bulk crystals in HSE06, plus any spin–orbit shift from r²SCAN in VASP, lined up by the atoms' potentials in each slab's middle, and followed to the interface along any field there.", "check_against_measurements": {"summary": "The valence offsets were compared with published measurements on 103 pairs, whatever face was measured, and the conduction offsets on 40, many of them derived from measured gaps. They were 0.91 and 0.93 eV off (root mean square). Half of the valence offsets were within 0.38 eV, but 19 missed by over 1 eV, and the worst by 3.9 eV. Sorted afterwards, those with a face that is said to be made neutral by a partly filled plane, or with a warning of a field, did no better than predicting no change, and those with a gap of over 6 eV were about 1.2 eV off. The work and the dipole are unchecked. About a fifth of the library was added after this comparison: most of its magnets, ordered alloys and semimetals, every crystal of over 24 atoms, and those with Pr, Nd or a noble gas.", "properties": {"valence offset": {"bar": "missed, with a mean error in a change of 0.92 eV, against a bar of 0.35 and 1.76 for predicting no change", "least_change_taken_as_resolved": "0.95 eV"}, "conduction offset": {"bar": "missed, with a mean error in a change of 0.70 eV, against a bar of 0.35 and 1.42 for predicting no change", "least_change_taken_as_resolved": "0.95 eV"}}}, "warnings": ["AlInP₂ is a small ordered cell, which stands for a crystal whose mixed atoms are usually disordered. Its gap and band edges may differ from a random one's by a few tenths of an eV.", "Nothing tests how far the two crystals would react in time, or whether this interface could be grown. Other faces, endings or oxygen contents can give very different values."], "caution": "Some of these results are doubtful; see the notes after them.", "substrate": {"formula": "AlInP2", "space_group": "P-4m2", "lattice_lengths_A": [4.0, 4.0, 5.688], "face": "(112)", "cells_in_the_ending": 1, "outer_planes_before_relaxing": "AlInP₂, AlInP₂ at 2.1 Å", "on_the_relaxed_bare_face": "each element's outermost atom lies at a depth of 0.0 Å for P, 0.7 Å for In and 0.8 Å for Al", "hse06_gap_eV": 2.19, "r2scan_rvv10_gap_without_spin_orbit_coupling_eV": 1.84, "spin_orbit_coupling_included": true, "bare_ionisation_energy_eV": 5.84, "bare_electron_affinity_eV": 3.65}, "film": {"formula": "OsSb2", "space_group": "Pnnm", "lattice_lengths_A": [5.95, 6.703, 3.226], "face": "(110)", "cells_in_the_ending": 1, "outer_planes_before_relaxing": "Sb, Sb at 1.3 Å, Os₂ at 2.0 Å, Sb at 2.8 Å", "on_the_relaxed_bare_face": "each element's outermost atom lies at a depth of 0.0 Å for Sb and 1.7 Å for Os", "note": "The lattice lengths are the unstrained crystal's, and the bare levels the strained film's.", "hse06_gap_eV": 0.88, "r2scan_rvv10_gap_without_spin_orbit_coupling_eV": 0.51, "spin_orbit_coupling_included": true, "bare_ionisation_energy_eV": 5.13, "bare_electron_affinity_eV": 4.25}, "fit": "3 cells of OsSb₂(110) on 2 of AlInP₂(112), with [1-11] along [20-1], in 90.7 Å² and 162 atoms; the film is strained by +3.2% and +1.4% in the plane and −0.9% along its normal", "values": {"valence_offset_eV": 0.22, "conduction_offset_eV": -1.09, "work_of_separation_J_per_m2": 1.19, "shortest_distance_across_A": 2.5, "interface_dipole_eV": -0.49, "alignment": "straddling (type I), with the lower conduction edge in OsSb₂ and the higher valence edge in OsSb₂"}, "standard_errors": {}, "definitions": {"valence_offset_eV": "The film's valence edge less the substrate's.", "conduction_offset_eV": "The film's conduction edge less the substrate's.", "work_of_separation_J_per_m2": "The energy to part the interface into two relaxed slabs, with the film still strained.", "shortest_distance_across_A": "The shortest distance between an atom of the substrate and one of the film.", "interface_dipole_eV": "How far joining raises the film's levels against the substrate's, from where a common vacuum level puts them."}, "search": ["the learned potential PET-MAD, with D3's dispersion, relaxed 32 placings, and has a work of separation of 1.12 J/m² for this one", "AlInP₂ ends, before relaxing and in one cell of its face, in AlInP₂, AlInP₂ at 2.1 Å", "OsSb₂ ends, before relaxing and in one cell of its face, in Sb, Sb at 1.3 Å, Os₂ at 2.0 Å, Sb at 2.8 Å", "AlInP₂'s indices are on its ordered cell's axes, and its (112) is the (110) face of its parent zincblende"], "other_endings": [], "bonding": "shortest distance across 2.50 Å (Sb–P, the film's atom first); contacts within 1.17 times their covalent radii and 0.7 Å of both atoms' shortest: Sb–P 4.4 per nm² at 2.50–2.82 Å, Os–P 1.1 per nm² at 2.50 Å, Sb–Al 2.2 per nm² at 2.66–2.70 Å, Os–In 1.1 per nm² at 2.73 Å, Sb–In 3.3 per nm² at 2.77–3.03 Å", "structure": {"cell_A": [[5.656, 8.022, 0.0], [-5.656, 8.022, 0.0], [0.0, 0.0, 53.76]], "symbols": "P In Al P P In Al P P In Al P P In Al P P In Al P P In Al P P In Al P P In Al P P In Al P P In Al P P In Al P P In Al P P In Al P P In Al P P In Al P P In Al P P In Al P P In Al P Sb Sb Os Os Sb Sb Sb Sb Os Os Sb Sb Sb Sb Os Os Sb Sb Sb Sb Os Os Sb Sb Sb Sb Os Os Sb Sb Sb Sb Os Os Sb Sb Sb Sb Os Os Sb Sb Sb Sb Os Os Sb Sb Sb Sb Os Os Sb Sb Sb Sb Os Os Sb Sb Sb Sb Os Os Sb Sb Sb Sb Os Os Sb Sb Sb Sb Os Os Sb Sb Sb Sb Os Os Sb Sb Sb Sb Os Os Sb Sb", "substrate_atoms": 72, "positions_from_the_learned_potential_A": [[-1.48, 13.87, 7.41], [-0.39, 7.99, 8.09], [-0.42, 11.93, 8.13], [-1.68, 10.06, 7.57], [1.39, 3.85, 9.61], [2.83, 5.94, 9.58], [-2.84, 9.97, 9.63], [-4.23, 8.04, 9.8], [-1.43, 9.88, 11.58], [-0.03, 3.96, 11.73], [-0.02, 7.96, 11.72], [4.2, 6.05, 11.75], [1.41, 7.88, 13.61], [-2.83, 9.97, 13.7], [2.83, 5.96, 13.7], [1.41, 4.05, 13.79], [-1.41, 13.9, 15.61], [-0.0, 7.98, 15.7], [-0.0, 3.97, 15.7], [-1.41, 10.07, 15.79], [1.41, 3.89, 17.62], [2.83, 5.98, 17.71], [-2.83, 9.99, 17.71], [-4.24, 8.08, 17.8], [-1.4, 9.89, 19.67], [0.09, 3.95, 19.78], [0.01, 7.95, 19.77], [4.2, 6.13, 19.9], [1.35, 7.83, 21.8], [-2.42, 10.03, 22.05], [2.85, 5.99, 21.94], [1.52, 4.06, 21.9], [3.65, 5.32, 24.25], [-4.88, 8.88, 23.48], [-0.24, 4.38, 23.5], [-0.9, 9.9, 24.32], [-1.48, 5.84, 7.41], [5.26, 7.99, 8.09], [-0.42, 3.91, 8.13], [3.98, 10.06, 7.57], [1.39, 11.87, 9.61], [-2.83, 5.94, 9.58], [2.82, 9.97, 9.63], [1.42, 8.04, 9.8], [4.22, 9.88, 11.58], [-0.03, 11.98, 11.73], [-0.02, 15.98, 11.72], [-1.46, 6.05, 11.75], [-4.24, 7.88, 13.61], [2.83, 9.97, 13.7], [-2.83, 5.96, 13.7], [1.41, 12.07, 13.79], [-1.41, 5.88, 15.61], [-0.0, 16.0, 15.7], [-0.0, 11.99, 15.7], [-1.41, 2.05, 15.79], [1.41, 11.91, 17.62], [-2.83, 5.98, 17.71], [2.83, 9.99, 17.71], [1.41, 8.08, 17.8], [4.23, 9.95, 19.54], [-0.12, 12.04, 19.58], [5.61, 8.04, 19.66], [-1.38, 6.02, 19.81], [-4.05, 8.07, 21.3], [2.63, 9.98, 21.49], [-2.99, 6.03, 21.57], [1.25, 12.12, 21.64], [-1.94, 6.05, 23.66], [0.75, 7.92, 24.35], [-0.15, 11.94, 23.57], [-1.22, 2.3, 23.17], [3.42, 9.26, 46.35], [1.29, 5.75, 45.23], [0.67, 3.31, 44.46], [1.5, 9.9, 44.62], [-1.95, 3.46, 43.82], [2.03, 8.28, 42.55], [1.54, 3.92, 42.13], [-2.04, 3.38, 40.89], [2.91, 8.91, 40.13], [0.08, 4.9, 40.13], [0.32, 9.09, 39.36], [0.55, 3.22, 38.1], [3.83, 9.56, 37.74], [0.29, 9.04, 36.48], [1.47, 3.88, 35.72], [2.42, 10.56, 35.72], [-1.12, 4.06, 34.95], [2.89, 8.89, 33.69], [0.51, 7.21, 33.33], [-1.14, 4.01, 32.07], [3.8, 9.54, 31.31], [0.98, 5.53, 31.31], [1.21, 9.72, 30.54], [1.5, 3.87, 29.24], [-0.91, 2.22, 28.95], [1.1, 9.68, 27.63], [0.42, 7.14, 26.91], [3.3, 11.21, 26.96], [-0.14, 4.6, 26.14], [3.32, 9.32, 25.16], [1.54, 11.93, 46.35], [-0.6, 8.42, 45.23], [-1.21, 5.98, 44.46], [-0.39, 12.58, 44.62], [-3.83, 6.13, 43.82], [0.14, 10.95, 42.55], [-0.35, 6.59, 42.13], [-3.92, 6.05, 40.89], [1.02, 11.58, 40.13], [-1.8, 7.57, 40.13], [-1.57, 11.76, 39.36], [-1.33, 5.89, 38.1], [1.95, 12.24, 37.74], [-1.59, 11.71, 36.48], [-0.41, 6.55, 35.72], [0.53, 13.24, 35.72], [-3.01, 6.73, 34.95], [1.0, 11.56, 33.69], [-1.38, 9.88, 33.33], [-3.03, 6.68, 32.07], [1.92, 12.22, 31.31], [-0.91, 8.21, 31.31], [-0.68, 12.4, 30.54], [-0.44, 6.53, 29.29], [-2.82, 4.86, 28.96], [-0.69, 12.29, 27.61], [-1.5, 9.8, 26.7], [1.41, 13.89, 26.97], [-2.12, 7.27, 26.23], [2.14, 12.41, 24.93], [-0.35, 14.61, 46.35], [-2.48, 11.09, 45.23], [-3.1, 8.65, 44.46], [3.39, 7.23, 44.62], [-0.06, 0.78, 43.82], [3.91, 5.6, 42.55], [-2.23, 9.27, 42.13], [-0.15, 0.7, 40.89], [-0.86, 14.26, 40.13], [-3.69, 10.24, 40.13], [2.2, 6.42, 39.36], [-3.22, 8.57, 38.1], [0.06, 14.91, 37.74], [2.18, 6.37, 36.48], [-2.3, 9.23, 35.72], [4.3, 7.89, 35.72], [0.76, 1.39, 34.95], [-0.88, 14.23, 33.69], [2.39, 4.53, 33.33], [0.74, 1.34, 32.07], [0.03, 14.89, 31.31], [-2.79, 10.88, 31.31], [3.1, 7.05, 30.54], [-2.32, 9.22, 29.25], [-4.72, 7.57, 28.95], [3.0, 6.96, 27.66], [2.44, 4.46, 26.84], [5.09, 8.52, 26.98], [-4.07, 9.98, 26.05], [-0.13, 14.81, 25.04]], "relaxed_positions_A": [[-1.48, 13.87, 7.41], [-0.39, 7.99, 8.09], [-0.42, 11.93, 8.13], [-1.68, 10.06, 7.57], [1.39, 3.85, 9.61], [2.83, 5.94, 9.58], [-2.84, 9.97, 9.63], [-4.23, 8.04, 9.8], [-1.43, 9.88, 11.58], [-0.03, 3.96, 11.73], [-0.02, 7.96, 11.72], [4.2, 6.05, 11.75], [1.41, 7.88, 13.61], [-2.83, 9.97, 13.7], [2.83, 5.96, 13.7], [1.41, 4.05, 13.79], [-1.41, 13.9, 15.61], [0.0, 7.98, 15.7], [0.0, 3.97, 15.7], [-1.41, 10.07, 15.79], [1.41, 3.89, 17.62], [2.83, 5.98, 17.71], [-2.83, 9.99, 17.71], [-4.24, 8.08, 17.8], [-1.39, 9.91, 19.68], [0.1, 3.97, 19.79], [0.02, 7.96, 19.78], [4.21, 6.14, 19.87], [1.37, 7.83, 21.8], [-2.43, 10.03, 22.04], [2.91, 6.02, 21.89], [1.54, 4.1, 21.91], [3.73, 5.38, 24.15], [-4.8, 8.91, 23.51], [-0.21, 4.42, 23.53], [-0.93, 9.88, 24.33], [-1.48, 5.84, 7.41], [5.26, 7.99, 8.09], [-0.42, 3.91, 8.13], [3.98, 10.06, 7.57], [1.39, 11.87, 9.61], [-2.83, 5.94, 9.58], [2.82, 9.97, 9.63], [1.42, 8.04, 9.8], [4.22, 9.88, 11.58], [-0.03, 11.98, 11.73], [-0.02, 15.98, 11.72], [-1.46, 6.05, 11.75], [-4.24, 7.88, 13.61], [2.83, 9.97, 13.7], [-2.83, 5.96, 13.7], [1.41, 12.07, 13.79], [-1.41, 5.88, 15.61], [0.0, 16.0, 15.7], [0.0, 11.99, 15.7], [-1.41, 2.05, 15.79], [1.41, 11.91, 17.62], [-2.83, 5.98, 17.71], [2.83, 9.99, 17.71], [1.41, 8.08, 17.8], [4.24, 9.96, 19.55], [-0.09, 12.05, 19.58], [5.61, 8.05, 19.65], [-1.39, 6.03, 19.82], [-4.06, 8.08, 21.3], [2.66, 9.97, 21.51], [-2.99, 6.04, 21.59], [1.28, 12.11, 21.64], [-1.99, 6.05, 23.73], [0.76, 7.9, 24.37], [-0.13, 11.9, 23.54], [-1.19, 2.32, 23.21], [3.36, 9.22, 46.41], [1.23, 5.71, 45.28], [0.61, 3.27, 44.51], [1.44, 9.87, 44.68], [-2.01, 3.42, 43.87], [1.97, 8.24, 42.6], [1.48, 3.88, 42.19], [-2.1, 3.34, 40.94], [2.85, 8.87, 40.18], [0.02, 4.86, 40.18], [0.26, 9.05, 39.42], [0.49, 3.18, 38.16], [3.77, 9.52, 37.8], [0.23, 9.0, 36.53], [1.41, 3.84, 35.77], [2.36, 10.52, 35.77], [-1.18, 4.02, 35.01], [2.83, 8.85, 33.75], [0.45, 7.17, 33.39], [-1.2, 3.97, 32.12], [3.74, 9.51, 31.36], [0.92, 5.49, 31.36], [1.15, 9.69, 30.6], [1.43, 3.84, 29.31], [-0.99, 2.18, 29.0], [1.07, 9.65, 27.66], [0.4, 7.11, 26.95], [3.24, 11.2, 27.01], [-0.19, 4.57, 26.18], [3.32, 9.32, 25.18], [1.48, 11.89, 46.41], [-0.66, 8.38, 45.28], [-1.27, 5.94, 44.51], [-0.45, 12.54, 44.68], [-3.89, 6.09, 43.87], [0.08, 10.91, 42.6], [-0.41, 6.56, 42.19], [-3.98, 6.01, 40.94], [0.96, 11.55, 40.18], [-1.86, 7.53, 40.18], [-1.63, 11.73, 39.42], [-1.39, 5.86, 38.16], [1.89, 12.2, 37.8], [-1.65, 11.68, 36.53], [-0.47, 6.52, 35.77], [0.47, 13.2, 35.77], [-3.07, 6.7, 35.01], [0.94, 11.52, 33.75], [-1.44, 9.84, 33.39], [-3.09, 6.65, 32.12], [1.86, 12.18, 31.36], [-0.97, 8.17, 31.36], [-0.74, 12.36, 30.6], [-0.48, 6.5, 29.34], [-2.88, 4.83, 29.02], [-0.74, 12.28, 27.65], [-1.55, 9.75, 26.75], [1.36, 13.86, 27.01], [-2.15, 7.24, 26.29], [2.1, 12.4, 24.98], [-0.41, 14.57, 46.41], [-2.54, 11.06, 45.28], [-3.16, 8.62, 44.51], [3.33, 7.19, 44.68], [-0.12, 0.74, 43.87], [3.85, 5.56, 42.6], [-2.29, 9.23, 42.19], [-0.21, 0.66, 40.94], [-0.92, 14.22, 40.18], [-3.75, 10.21, 40.18], [2.14, 6.38, 39.42], [-3.28, 8.53, 38.16], [0.0, 14.87, 37.8], [2.12, 6.33, 36.53], [-2.36, 9.19, 35.77], [4.24, 7.85, 35.77], [0.7, 1.35, 35.01], [-0.95, 14.2, 33.75], [2.33, 4.49, 33.39], [0.68, 1.3, 32.12], [-0.03, 14.85, 31.36], [-2.85, 10.84, 31.36], [3.04, 7.01, 30.6], [-2.36, 9.18, 29.3], [-4.78, 7.53, 29.01], [2.97, 6.94, 27.72], [2.36, 4.44, 26.97], [5.06, 8.5, 27.04], [-4.12, 9.95, 26.13], [-0.11, 14.87, 25.07]], "largest_force_eV_per_A": 0.031}, "notes_on_the_results": {"warnings": ["Alone, the slab of OsSb₂ has states deep in its gap, as a face that isn't fully reconstructed does. Its bare levels, the dipole and the work may therefore be far from a real surface's, and so may the line-up where the crystals hardly bond.", "The joined cell has next to no gap in r²SCAN, so the offsets depend on how the states there are filled.", "The joined cell has rearranged, moving an atom of In in AlInP₂ by 1.3 Å, and another search could end elsewhere."]}, "run_times": ["structure search with the learned potential PET-MAD and D3 (162 atoms): 287 s on 16 vCPUs (AMD EPYC).", "r²SCAN+rVV10 potentials and edges of a bulk crystal in our DFT code, 2 runs (4 to 6 atoms): 4 to 5 s each on 16 vCPUs (AMD EPYC).", "HSE06 band edges of a bulk crystal in our DFT code, 2 runs (4 to 6 atoms): 7 to 11 s each on 16 vCPUs (AMD EPYC).", "r²SCAN+rVV10 relaxation of a slab in our DFT code, 3 runs (72 to 162 atoms): 63 to 876 s each on 16 vCPUs (Intel Xeon).", "r²SCAN+rVV10 single point of a slab in our DFT code, 3 runs (72 to 162 atoms): 53 to 189 s each on 16 vCPUs (Intel Xeon)."]}